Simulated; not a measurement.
{"property": "wetting of a surface by a metal: the energies of its first pseudomorphic layers", "metal": "Os", "substrate": "monolayer h-BN", "series": ["Whole layers on monolayer h-BN, by the metal", "Whole layers of Os, by the substrate"], "slab": "It's one free-standing layer. Its cell has 2 atoms.", "method": "Plane-wave PAW DFT, with a dipole correction, a 19×19 k-mesh and 0.15 eV of Gaussian smearing, from which the energies are extrapolated to none. r²SCAN+rVV10 (cutoff 570 eV) chose the structures. PBEsol (510 eV) and rev-vdW-DF2 (510 eV) relaxed those again wherever they give a value, with no wider search. Each of these has its own lattice constant. In the DFT code each final energy had a search for lower electronic states with collinear spins, which doesn't try every magnetic order. There is no spin–orbit, zero-point or thermal term, and no vibrations were calculated. The free atom is in each method's lowest state, which needn't be the real atom's.", "search": "Each layer has one atom in the face's smallest cell. It was relaxed from several symmetric places on each of the lowest stacks so far. Each method then relaxed the best again from a shifted start with no symmetry, while the other places may be saddles. Structures in which the metal tears the sheet weren't searched for, and can lie lower. The face's smallest cell allows nothing with a longer period, such as a slightly denser or looser layer, a dislocation, a ripple, or an alloy or antiferromagnetic order within a layer, any of which could lie lower. The clean face is unreconstructed too, which favours wetting where the real one reconstructs.", "definitions": "A layer's energy is the best stack's with it less the best without it, for each atom, over the unstrained bulk metal. If the first is negative, a whole layer is lower than large islands on this bare surface, so the metal wets it in equilibrium. If it's positive, this pseudomorphic layer alone doesn't wet.", "known_errors": "This method missed our own mark against measurements. In r²SCAN+rVV10 the first layer's sign gave the observed growth in 29 of 35 pairs, and wrongly said 'wets' in 1 and 'does not wet' in 5, while guessing that metals alone are wetted gets 29. Most of the latter misses are cobalt's. Real growth needn't be in equilibrium, and no nitride or carbide was among those pairs. On twelve of their own faces, metals' layers, which should be zero, were within 0.04 eV of it (about 1% of their cohesive energies). The smallest cell can hold a layer that isn't stable. ", "layers'_energies_over_the_bulk_metal_eV": {"layer 1": {"r²SCAN+rVV10": 2.63, "PBEsol": 2.64, "rev-vdW-DF2": 2.52}, "layer 2": {"r²SCAN+rVV10": 0.57, "PBEsol": 0.41, "rev-vdW-DF2": 0.51}, "layer 3": {"r²SCAN+rVV10": 0.97, "PBEsol": 0.87, "rev-vdW-DF2": 0.92}}, "agreement_on_the_sign": {"layer 1": "all 3 methods agree", "layer 2": "all 3 methods agree", "layer 3": "all 3 methods agree"}, "first_layer's_change_of_the_surface_energy_J_per_m2": {"r²SCAN+rVV10": 7.78, "PBEsol": 7.8, "rev-vdW-DF2": 7.4}, "first_layer's_binding_against_free_atoms_eV": {"r²SCAN+rVV10": 5.94, "PBEsol": 6.82, "rev-vdW-DF2": 6.2}, "free_atom's_unpaired_electrons": {"r²SCAN+rVV10": 4.0, "PBEsol": 4.0, "rev-vdW-DF2": 4.0}, "bulk_metal_cohesive_energy_eV": {"r²SCAN+rVV10": 8.56, "PBEsol": 9.46, "rev-vdW-DF2": 8.71}, "in_r²SCAN+rVV10": {"surface_cell_ang": [[2.5, 0.0], [1.25, 2.165]], "bulk_metal": "hcp, with a = 2.731 Å and c = 4.309 Å", "principal_strains_of_the_layers_percent": {"against its own hcp (0001)": [-8.5, -8.5]}, "clean_slab": {"highest_filled_and_lowest_empty_level_on_the_mesh_from_the_vacuum_eV": [-6.09, -0.84]}, "with 1 layer": {"neighbours_beneath_from_the_first_layer_up": ["1 N at 3.61 Å, 1 B at 3.88 Å and 2 B at 3.89 Å, and straight above N at a depth of 3.61 Å"], "top_layer's_other_places_over_this_one_eV": {"1 B at 3.71 Å, 2 N at 3.88 Å, 2 B at 4.17 Å, 1 N at 4.20 Å and 1 N at 4.32 Å": 0.01}, "bader_charges_from_the_first_layer_up_e": [0.0], "Hirshfeld_moments_from_the_first_layer_up_muB": [0.61], "top_layer's_d_band_centre_within_-10_to_8_eV_of_the_Fermi_level_eV": -1.68, "work_function_eV": 5.98, "atoms_ang": ["B -0.005 0.003 1.466", "N 1.245 0.725 1.460", "Os 1.260 0.715 5.074"]}, "with 2 layers": {"neighbours_beneath_from_the_first_layer_up": ["1 N at 3.41 Å and 3 B at 3.70 Å, and straight above N at a depth of 3.41 Å", "3 Os at 2.63 Å"], "bader_charges_from_the_first_layer_up_e": [0.0, 0.0], "Hirshfeld_moments_from_the_first_layer_up_muB": [0.0, 0.0], "top_layer's_d_band_centre_within_-10_to_8_eV_of_the_Fermi_level_eV": -2.37, "work_function_eV": 5.3, "atoms_ang": ["B 0.002 -0.001 1.567", "N 1.252 0.720 1.559", "Os 1.253 0.720 4.972", "Os 2.502 1.441 7.176"]}, "with 3 layers": {"neighbours_beneath_from_the_first_layer_up": ["1 N at 3.43 Å and 3 B at 3.71 Å, and straight above N at a depth of 3.43 Å", "3 Os at 2.66 Å", "3 Os at 2.66 Å, and straight above B at a depth of 7.88 Å"], "bader_charges_from_the_first_layer_up_e": [-0.07, 0.14, -0.07], "Hirshfeld_moments_from_the_first_layer_up_muB": [0.0, 0.0, 0.0], "top_layer's_d_band_centre_within_-10_to_8_eV_of_the_Fermi_level_eV": -2.15, "work_function_eV": 5.43, "atoms_ang": ["B 0.003 -0.004 1.541", "N 1.253 0.717 1.532", "Os 1.252 0.722 4.960", "Os 2.502 1.443 7.192", "Os 3.751 2.165 9.425"]}}, "run_times": ["r²SCAN+rVV10 scan of a sheet's lattice constant in the DFT code (2 atoms): 7 s on 8 vCPUs (AMD EPYC).", "r²SCAN+rVV10 relaxation of a clean slab (2 atoms): 11 s on 16 vCPUs (AMD EPYC).", "r²SCAN+rVV10 relaxation of whole layers, with the search for lower states, in the DFT code, 17 runs (3 to 5 atoms): 84 to 245 s each on 8 vCPUs (AMD EPYC, Intel Xeon).", "r²SCAN+rVV10 relaxation of whole layers from a shifted start, with no symmetry, in the DFT code, 3 runs (3 to 5 atoms): 23 to 32 s each on 8 vCPUs (AMD EPYC).", "PBEsol scan of a sheet's lattice constant in the DFT code (2 atoms): 7 s on 8 vCPUs (AMD EPYC).", "PBEsol relaxation of a clean slab (2 atoms): 3 s on 16 vCPUs (AMD EPYC).", "PBEsol relaxation of whole layers, with the search for lower states, in the DFT code, 3 runs (3 to 5 atoms): 39 to 48 s each on 8 vCPUs (AMD EPYC).", "PBEsol relaxation of whole layers from a shifted start, with no symmetry, in the DFT code, 3 runs (3 to 5 atoms): 16 to 26 s each on 8 vCPUs (AMD EPYC).", "rev-vdW-DF2 scan of a sheet's lattice constant in the DFT code (2 atoms): 8 s on 8 vCPUs (AMD EPYC).", "rev-vdW-DF2 relaxation of a clean slab (2 atoms): 3 s on 16 vCPUs (AMD EPYC).", "rev-vdW-DF2 relaxation of whole layers, with the search for lower states, in the DFT code, 3 runs (3 to 5 atoms): 27 to 52 s each on 8 vCPUs (AMD EPYC).", "rev-vdW-DF2 relaxation of whole layers from a shifted start, with no symmetry, in the DFT code, 3 runs (3 to 5 atoms): 19 to 22 s each on 8 vCPUs (AMD EPYC).", "r²SCAN+rVV10 single point of a clean slab, with the search for lower states, in the DFT code (2 atoms): 15 s on 16 vCPUs (AMD EPYC).", "r²SCAN+rVV10 states of a free atom in the DFT code (1 atoms): 363 s on 8 vCPUs (AMD EPYC).", "r²SCAN+rVV10 relaxation of a bulk metal in the DFT code (2 atoms): 18 s on 8 vCPUs (AMD EPYC).", "PBEsol single point of a clean slab, with the search for lower states, in the DFT code (2 atoms): 9 s on 16 vCPUs (AMD EPYC).", "PBEsol states of a free atom in the DFT code (1 atoms): 35 s on 8 vCPUs (AMD EPYC).", "PBEsol relaxation of a bulk metal in the DFT code (2 atoms): 10 s on 8 vCPUs (AMD EPYC).", "rev-vdW-DF2 single point of a clean slab, with the search for lower states, in the DFT code (2 atoms): 11 s on 16 vCPUs (AMD EPYC).", "rev-vdW-DF2 states of a free atom in the DFT code (1 atoms): 53 s on 8 vCPUs (AMD EPYC).", "rev-vdW-DF2 relaxation of a bulk metal in the DFT code (2 atoms): 13 s on 8 vCPUs (AMD EPYC)."]}